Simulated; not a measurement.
{"series": "Selective deposition: each precursor on a layer of BuSH [butanethiol] on amorphous TiO₂ with 4.1 OH per nm²", "what_changes": "the precursor", "about": "These values are gathered from the members' own records, and the series may have further members that aren't given here. A pair of members is compared in the methods that have both. The methods disagree on it if two put it in opposite orders, each by more than any stated margin, and it's otherwise too close to tell if one is within that margin. Signs are counted likewise. A percentage is null where the mean size is within the margin. Agreement between methods doesn't show that they're right.", "quantities": [{"quantity": "the whole precursor's adsorption energy on the full layer, in eV", "methods_and_checks": ["Plane-wave PAW DFT on slabs in the DFT code. Learned potentials proposed the structures, r²SCAN+rVV10 converged them, and any other method is a single point on those. Energies have no zero-point terms. Each member has the fastest of its searched reactions, by transition-state theory at 250 °C and 10 Pa, so the sort can change along the series. A product can fall back until its by-product leaves, or until a further step uses it up, which is assumed to take a second. An H atom that splits off an arriving molecule on a metal is assumed not to return. The layer is one packing in a small periodic cell, on an ideal slab, and a missing molecule repeats in every cell. A real layer has a range of gaps, and boundaries and dirt, and can spread aside to make room. A co-reactant can also change it, as by hydrolysing a silane's remaining ligands. So these numbers don't say whether a real film grows. No barrier in a layer has been checked against a measurement. Forty cases on layers were searched again, from another seed and with twice the effort. In r²SCAN+rVV10, 76 bound states moved by 0.06 eV on average (5% of the binding), and three were lower by 0.2 to 0.9 eV. 126 reactions' tops moved by 0.15 eV (13% of their mean distance from the gas's level): 12 were lower by 0.2 to 1.3 eV, and 14 higher by 0.2 to 1.0. So the fastest rate at 250 °C moved over a hundredfold on 17 of 75 faces. Both searches share their potentials and their rules for sites, and can miss the same path. These are calculated steps on ideal slabs, and no forecast of whether or where a film grows, even where the methods agree. A rule that we built on such steps called 22 of 50 published cases of selective deposition rightly (44%), where always saying “no selectivity” gets 25."], "members": [{"member": "HfCl₄ [hafnium tetrachloride]", "r²SCAN+rVV10": -2.03, "rev-vdW-DF2": -1.67, "optB88-vdW": -1.89, "HSE06-D3(BJ)": -2.26, "ωB97M-V": -2.22}, {"member": "MoCl₅ [molybdenum pentachloride]", "r²SCAN+rVV10": -1.62, "rev-vdW-DF2": -1.45, "optB88-vdW": -1.68, "HSE06-D3(BJ)": -1.83}, {"member": "MoO₂Cl₂ [dichlorodioxomolybdenum]", "r²SCAN+rVV10": -1.31, "rev-vdW-DF2": -1.12, "optB88-vdW": -1.32, "HSE06-D3(BJ)": -1.48, "ωB97M-V": -1.37}, {"member": "Ru(EtCp)₂ [bis(ethylcyclopentadienyl)ruthenium]", "r²SCAN+rVV10": -0.84, "rev-vdW-DF2": -0.81, "optB88-vdW": -1.15, "HSE06-D3(BJ)": -0.93}, {"member": "Ti(NMe₂)₄ [tetrakis(dimethylamido)titanium]", "r²SCAN+rVV10": -1.58, "rev-vdW-DF2": -1.33, "optB88-vdW": -1.71, "HSE06-D3(BJ)": -1.61}, {"member": "TiCl₄ [titanium tetrachloride]", "r²SCAN+rVV10": -1.59, "rev-vdW-DF2": -1.31, "optB88-vdW": -1.5, "HSE06-D3(BJ)": -1.85, "ωB97M-V": -1.7}]}, {"quantity": "the energy of the fastest reaction's top on the full layer, from the reactants, in eV"}, {"quantity": "the whole precursor's adsorption energy on the layer with one molecule missing, in eV", "methods_and_checks": ["Plane-wave PAW DFT on slabs in the DFT code. Learned potentials proposed the structures, r²SCAN+rVV10 converged them, and any other method is a single point on those. Energies have no zero-point terms. Each member has the fastest of its searched reactions, by transition-state theory at 250 °C and 10 Pa, so the sort can change along the series. A product can fall back until its by-product leaves, or until a further step uses it up, which is assumed to take a second. An H atom that splits off an arriving molecule on a metal is assumed not to return. The layer is one packing in a small periodic cell, on an ideal slab, and a missing molecule repeats in every cell. A real layer has a range of gaps, and boundaries and dirt, and can spread aside to make room. A co-reactant can also change it, as by hydrolysing a silane's remaining ligands. So these numbers don't say whether a real film grows. No barrier in a layer has been checked against a measurement. Forty cases on layers were searched again, from another seed and with twice the effort. In r²SCAN+rVV10, 76 bound states moved by 0.06 eV on average (5% of the binding), and three were lower by 0.2 to 0.9 eV. 126 reactions' tops moved by 0.15 eV (13% of their mean distance from the gas's level): 12 were lower by 0.2 to 1.3 eV, and 14 higher by 0.2 to 1.0. So the fastest rate at 250 °C moved over a hundredfold on 17 of 75 faces. Both searches share their potentials and their rules for sites, and can miss the same path. These are calculated steps on ideal slabs, and no forecast of whether or where a film grows, even where the methods agree. A rule that we built on such steps called 22 of 50 published cases of selective deposition rightly (44%), where always saying “no selectivity” gets 25."], "members": [{"member": "HfCl₄ [hafnium tetrachloride]", "r²SCAN+rVV10": -2.03, "rev-vdW-DF2": -1.71, "optB88-vdW": -1.91, "HSE06-D3(BJ)": -2.26, "ωB97M-V": -2.18}, {"member": "MoCl₅ [molybdenum pentachloride]", "r²SCAN+rVV10": -1.82, "rev-vdW-DF2": -1.64, "optB88-vdW": -1.82, "HSE06-D3(BJ)": -1.97}, {"member": "MoO₂Cl₂ [dichlorodioxomolybdenum]", "r²SCAN+rVV10": -1.53, "rev-vdW-DF2": -1.26, "optB88-vdW": -1.46, "HSE06-D3(BJ)": -1.5, "ωB97M-V": -1.52}, {"member": "Ru(EtCp)₂ [bis(ethylcyclopentadienyl)ruthenium]", "r²SCAN+rVV10": -0.84, "rev-vdW-DF2": -0.74, "optB88-vdW": -1.09, "HSE06-D3(BJ)": -0.94}, {"member": "Ti(NMe₂)₄ [tetrakis(dimethylamido)titanium]", "r²SCAN+rVV10": -1.58, "rev-vdW-DF2": -1.32, "optB88-vdW": -1.69, "HSE06-D3(BJ)": -1.6}, {"member": "TiCl₄ [titanium tetrachloride]", "r²SCAN+rVV10": -1.53, "rev-vdW-DF2": -1.26, "optB88-vdW": -1.44, "HSE06-D3(BJ)": -1.77}]}, {"quantity": "the energy of the fastest reaction's top on the layer with one molecule missing, from the reactants, in eV"}]}